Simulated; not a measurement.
{"formula": "ScPt12Sn3", "space_group": "P4/mmm", "property": "orbital make-up of the electronic states", "method": {"name": "r²SCAN, with Löwdin's projections of the states", "program": "our DFT code", "known_error": "In our tests on 61 crystals, our DFT code and VASP agreed within 0.05 eV on a centre and 1 point on a share nine times in ten, but another choice of orbitals often changes a share by 10 to 60% of itself, and typically moves a centre by 0.1 eV, or by 0.3 for an early metal's d and 0.7 for a metal's p."}, "notes": ["Our DFT code projects the states on free atoms' orbitals, made orthogonal by Löwdin's method, and our own script averages over energy, so counts and shares are approximate.", "A shell's centre is the mean energy of the middle 80% of its filled states, over all its element's atoms, and its marks are the means around their 10% and 90% points. Its count includes its share of the bonds, so a formally empty shell has one too.", "Energies are from the Fermi level, and states are counted down to −12 eV, or −17 for Sc 3d, Sn 5s and Sn 5p. A shell may have gaps between its marks, so its centre is a mean and needn't be a level. Weight in a distant band can pull a mark far out, and the centre too.", "Densities of states are of both spins, and are converged to about 5%, except beside narrow peaks and in dips. Those at the Fermi level are averaged over about 0.1 eV, so beside a steep edge they take in its tail.", "The rest of the states lies in shells that aren't named, such as most elements' outer s, or in no orbital, as between the atoms. Most metals' empty p shells aren't projected on, so their neighbours' counts and shares take in part of that weight.", "The d shell of Sc is wide enough to take in part of the neighbours' states, so its weight in the filled states and at the Fermi level can be too high.", "These states are calculated without spin–orbit coupling, which would split Pt 5d and Sn 5p."], "structure": {"cell": {"a": 4.01, "c": 16.08}, "sites": [["Sc", "1a", 0, 0, 0], ["Pt", "1c", 0.5, 0.5, 0], ["Pt", "1d", 0.5, 0.5, 0.5], ["Pt", "2h", 0.5, 0.5, 0.2496], ["Pt", "4i", 0, 0.5, 0.1221], ["Pt", "4i", 0, 0.5, 0.3744], ["Sn", "1b", 0, 0, 0.5], ["Sn", "2g", 0, 0, 0.2468]], "relaxed_in": "r²SCAN", "starting_structure": "a guess, made by putting other elements into another crystal's structure, and relaxing or resizing it with learned potentials"}, "values": {"filled_shells": {"Sc 3d": {"electrons_per_atom": 1.8, "centre_eV": -3.2, "lower_mark_eV": -5.9, "upper_mark_eV": -1.0}, "Pt 5d": {"electrons_per_atom": 9.0, "centre_eV": -3.43, "lower_mark_eV": -5.8, "upper_mark_eV": -1.2}, "Sn 5s": {"electrons_per_atom": 1.4, "centre_eV": -8.15, "lower_mark_eV": -10.7, "upper_mark_eV": -1.3}, "Sn 5p": {"electrons_per_atom": 2.5, "centre_eV": -5.38, "lower_mark_eV": -7.7, "upper_mark_eV": -2.0}}, "states_at_the_fermi_level_per_eV_per_atom": 0.41, "mean_states_per_eV_per_atom_in_ranges_from_the_fermi_level": {"−1.5 to 0 eV": 0.74, "−0.3 to 0 eV": 0.56, "0 to 0.3 eV": 0.29, "0 to 1.5 eV": 0.36}, "shares_at_the_fermi_level_percent": {"Pt 5d": 91, "Sn 5p": 3, "Sc 3d": 1, "Sn 5s": 1, "the rest": 4}, "states_at_the_fermi_level_per_eV_per_atom_of_its_element": {"Sc 3d": 0.071, "Pt 5d": 0.49, "Sn 5s": 0.019, "Sn 5p": 0.06}}, "ground_state": {"method": "r²SCAN", "program": "our DFT code", "energy_above_hull_meV_per_atom": 0, "magnetic_order": "none"}, "notes_on_the_results": {"notes": ["Within 1.5 eV of the Fermi level the density of states, per eV and atom and averaged over about 0.1 eV, is highest (1.34) at −1.40 eV. Within 1.5 eV of the Fermi level it is lowest (0.11) at +0.40 eV."]}, "run_times": {"this_property": ["Our DFT code, r²SCAN single point with density of states (16 atoms, 243 k-points, 1,024-point k-mesh for the density of states): 24 s on 16 vCPUs (AMD EPYC)."]}}